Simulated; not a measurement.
{"material": "Fm-3m Fe₃Si(111) on R-3m Bi₂Te₃(0001)", "family": "metals on semiconductors and insulators", "design": {"substrate": "Bi2Te3", "film": "Fe3Si", "fit": 1}, "method": "One abrupt interface between two stoichiometric slabs in vacuum, at 0 K, with the film strained to the substrate. Indices are on the axes of each space group's standard setting. Each crystal was relaxed beforehand in r²SCAN+rVV10 in VASP. The learned potential PET-MAD ranked its faces and endings, and with D3 chose the arrangement, and but for magnetic metals and some other magnets set the film's thinning and inner displacements and each slab's far face, which DFT holds as they are. r²SCAN+rVV10 in our DFT code (PAW, 480 eV, dipole correction) relaxed up to 6 Å on each side of the interface, and the same atoms of each slab alone, for up to three pairs of endings. The values are those of the pair with the highest work of separation less the cost of its two cuts, which is the potential's less what the bare slabs gain in DFT. Band edges are those of the unstrained bulk crystals in HSE06, plus any spin–orbit shift, lined up by the atoms' potentials in each slab's middle, and followed to the interface along any field there. The spin–orbit shifts of Bi₂Te₃ are HSE06's own, on that build. They're how far the whole zone's edges move, against the mean potential, when the coupling is turned on.", "check_against_measurements": {"summary": "The barriers were compared with published measurements on 249 pairs, whatever face was measured and with a pair's two barriers related by its measured gap, and were 0.45 eV off for electrons and 0.53 for holes (root mean square), with the largest misses on wide gaps. Their differences between two substrates under one metal beat predicting none, though for electrons only narrowly without the gaps of over 5 eV, but those between two metals on one substrate didn't: they were 0.44 eV off against 0.38, though 70% of those measured at 0.2 eV or more had the right sign. The works were compared with those of 62 pairs, mostly from liquid drops on ceramics or glass and then raised by 28% (the median by which the solid metals' calculated surface energies exceed their liquids' measured surface tensions), and were 0.76 J/m² too high on average, most of all on nitrides, SiC and diamond, and their differences were worse than predicting none (1.04 against 0.54 J/m²). The dipole is unchecked. Where two metals' barriers were calculated to differ by 0.65 eV or more, the measured difference was typically a third of that, so a ranking of metals is the calculation's, and may not hold in real contacts. The 25 electron barriers that were calculated at 0.6 eV or less, with 1.5 eV or more for holes, were 0.5 eV too low on average. About a fifth of the library was added after this comparison: most of its magnets, ordered alloys and semimetals, every crystal of over 24 atoms, and those with Pr, Nd or a noble gas. Eleven electron barriers with those metals, seven of them Cr's, were then 0.77 eV off, or 0.43 without Cr on BN, which was 2.2 eV too low. Three more were stopped unfinished.", "properties": {"electron barrier": {"bar": "missed, with an error in a change of substrate of 0.63 eV, against a bar of 0.40 and 1.31 for predicting no change", "least_change_taken_as_resolved": "0.65 eV"}, "hole barrier": {"bar": "missed, with an error in a change of substrate of 0.80 eV, against a bar of 0.40 and 1.71 for predicting no change", "least_change_taken_as_resolved": "0.8 eV"}}, "failed": {"a barrier's change between two metals on one substrate": "an error of 0.44 eV, against a bar of 0.40 and 0.38 for predicting no change", "work of separation": "an error in a change of 1.04 J/m², against a bar of 0.45 and 0.54 for predicting no change"}}, "known_limit": "Against measurements of liquid metals on crystals with a gap, this method's works of separation did worse than predicting no change. They are those of ideal, clean faces, and can be many times the measured ones, above all on diamond, SiC and nitrides. Our DFT code often warns that a k-mesh, which is shifted off Γ, lacks the crystal's symmetry. For 107 bulk crystals with that warning, the HSE06 gaps were within 0.1 eV of VASP's. Its effect on the slabs is untested.", "warnings": ["r²SCAN often makes a magnetic metal's moments too large, as it may Fe₃Si's.", "Nothing tests how far the two crystals would react in time, or whether this interface could be grown. Other faces, endings or oxygen contents can give very different values."], "caution": "Some of these results are doubtful; see the notes after them.", "substrate": {"formula": "Bi2Te3", "space_group": "R-3m", "lattice_lengths_A": [4.393, 4.393, 31.582], "face": "(0001)", "cells_in_the_ending": 1, "outer_planes_before_relaxing": "Te, Bi at 1.7 Å", "on_the_relaxed_bare_face": "each element's outermost atom lies at a depth of 0.0 Å for Te and 1.7 Å for Bi", "hse06_gap_eV": 0.08, "r2scan_rvv10_gap_without_spin_orbit_coupling_eV": 0.72, "spin_orbit_coupling_included": true, "bare_ionisation_energy_eV": 5.3, "bare_electron_affinity_eV": 5.21}, "film": {"formula": "Fe3Si", "space_group": "Fm-3m", "lattice_lengths_A": [5.609, 5.609, 5.609], "face": "(111)", "cells_in_the_ending": 1, "outer_planes_before_relaxing": "Fe, Fe at 0.8 Å, Si at 1.6 Å, Fe at 2.4 Å", "on_the_relaxed_bare_face": "each element's outermost atom lies at a depth of 0.0 Å for Fe and 1.7 Å for Si", "note": "The lattice lengths are the unstrained crystal's, and the bare levels the strained film's.", "bare_work_function_eV": 4.37}, "fit": "4 cells of Fe₃Si(111) on 3 of Bi₂Te₃(0001), with [1-10] along [10-10], in 50.1 Å² and 109 atoms; the film is strained by −4.1% and −4.1% in the plane and +4.5% along its normal", "values": {"electron_barrier_eV": null, "hole_barrier_eV": null, "work_of_separation_J_per_m2": 2.19, "shortest_distance_across_A": 2.58, "interface_dipole_eV": null}, "standard_errors": {"work_of_separation_J_per_m2": 0.14, "electron_barrier_eV": null, "hole_barrier_eV": null, "interface_dipole_eV": null, "shortest_distance_across_A": 0.02}, "definitions": {"electron_barrier_eV": "The substrate's conduction edge less the Fermi level.", "hole_barrier_eV": "The Fermi level less the substrate's valence edge.", "work_of_separation_J_per_m2": "The energy to part the interface into two relaxed slabs, with the film still strained.", "shortest_distance_across_A": "The shortest distance between an atom of the substrate and one of the film.", "interface_dipole_eV": "How far joining raises the film's levels against the substrate's, from where a common vacuum level puts them.", "standard_errors": "Rough allowances for tied endings, a field in a slab, charge in r²SCAN's bands or a semimetal's gap on the k-mesh. They aren't statistical, and leave out the method's own error."}, "search": ["the learned potential PET-MAD, with D3's dispersion, relaxed 30 placings of 3 pairs of endings, and has a work of separation of 2.84 J/m² for this one", "Bi₂Te₃ ends, before relaxing and in one cell of its face, in Te, Bi at 1.7 Å", "Fe₃Si ends, before relaxing and in one cell of its face, in Fe, Fe at 0.8 Å, Si at 1.6 Å, Fe at 2.4 Å", "the potential has no spin, and was given Cr in place of Fe", "in the search, magnetic Fe₃Si kept its bulk's structure throughout"], "other_endings": null, "bonding": "shortest distance across 2.58 Å (Fe–Te, the film's atom first); contacts within 1.17 times their covalent radii and 0.7 Å of both atoms' shortest: Fe–Te 23.9 per nm² at 2.58–2.81 Å, Fe–Bi 8.0 per nm² at 2.67–2.84 Å", "magnetism": ["bulk Fe₃Si is ferromagnetic, with 2.1 to 2.6 µB on Fe and 6.5 µB for each formula unit, which came lowest from 10 collinear starts in VASP's r²SCAN before it was relaxed, by 89 meV for each magnetic atom; longer and non-collinear orders weren't tried, and the real crystal's may differ", "in our DFT code's spheres, which differ from VASP's, its magnetic atoms nearest the interface have 2.1 to 2.8 µB on Fe, against 2.0 to 3.0 µB on Fe at the bare face; inside the slab they have 1.8 to 2.6 µB on Fe", "with spins started as in the bulk, the joined cell has 103.4 µB, and its parts 103.2"], "moments_of_the_structures_atoms_bohr_magnetons": [0.0, 0.0, 0.0, 0.0, -0.0, 0.0, 0.0, 0.0, 0.0, -0.0, 0.03, 0.01, 0.02, 0.07, -0.01, 0.0, 0.0, 0.0, 0.0, -0.0, 0.0, 0.0, 0.0, 0.0, -0.0, 0.02, 0.01, 0.02, 0.06, -0.01, 0.0, 0.0, 0.0, 0.0, -0.0, 0.0, 0.0, 0.0, 0.0, -0.0, 0.02, 0.01, 0.02, -0.16, -0.02, 2.63, -0.11, 2.11, 2.63, 1.92, -0.08, 1.84, 2.61, 1.85, -0.08, 1.73, 2.63, 1.74, -0.08, 2.1, 2.78, 2.65, -0.11, 2.13, 2.63, 1.92, -0.08, 1.85, 2.61, 1.88, -0.08, 1.72, 2.65, 1.75, -0.08, 2.17, 2.78, 2.65, -0.1, 2.13, 2.63, 1.9, -0.08, 1.86, 2.61, 1.88, -0.08, 1.69, 2.65, 1.75, -0.07, 2.17, 2.78, 2.73, -0.11, 2.16, 2.62, 1.92, -0.08, 1.87, 2.61, 1.88, -0.08, 1.73, 2.65, 1.76, -0.08, 2.17, 2.82], "structure": {"cell_A": [[0.0, 7.609, 0.0], [-6.59, -3.805, 0.0], [0.0, 0.0, 57.6]], "symbols": "Te Bi Te Bi Te Te Bi Te Bi Te Te Bi Te Bi Te Te Bi Te Bi Te Te Bi Te Bi Te Te Bi Te Bi Te Te Bi Te Bi Te Te Bi Te Bi Te Te Bi Te Bi Te Fe Si Fe Fe Fe Si Fe Fe Fe Si Fe Fe Fe Si Fe Fe Fe Si Fe Fe Fe Si Fe Fe Fe Si Fe Fe Fe Si Fe Fe Fe Si Fe Fe Fe Si Fe Fe Fe Si Fe Fe Fe Si Fe Fe Fe Si Fe Fe Fe Si Fe Fe Fe Si Fe Fe Fe Si Fe Fe", "substrate_atoms": 45, "positions_from_the_learned_potential_A": [[-4.39, 0.0, 7.12], [-2.19, 1.27, 8.83], [-4.39, 2.54, 10.89], [-4.39, 0.0, 12.93], [-2.2, 1.27, 14.65], [-4.39, 2.54, 17.66], [-2.2, 3.8, 19.38], [-2.2, 1.27, 21.42], [-4.39, 2.54, 23.45], [-2.2, 3.8, 25.17], [-2.2, 1.27, 28.18], [-4.39, 2.54, 29.9], [-4.46, 0.01, 32.02], [-2.21, 1.27, 33.64], [-3.31, 3.14, 36.1], [-6.58, -3.8, 7.12], [-4.39, -2.53, 8.83], [-6.59, -1.26, 10.89], [-6.59, -3.8, 12.93], [-4.39, -2.54, 14.65], [-6.59, -1.27, 17.66], [-4.39, -0.0, 19.38], [-4.39, -2.54, 21.42], [-6.59, -1.27, 23.45], [-4.39, -0.0, 25.17], [-4.39, -2.54, 28.18], [-0.0, 2.54, 29.9], [-6.58, 3.75, 32.02], [-4.41, -2.54, 33.76], [-0.03, 1.28, 36.1], [-2.19, 3.81, 7.12], [-6.58, 1.27, 8.83], [-2.19, -1.26, 10.89], [-2.2, 3.8, 12.93], [-0.0, 5.07, 14.65], [-2.2, -1.27, 17.66], [-0.0, -0.0, 19.38], [-0.0, 5.07, 21.42], [-2.2, -1.27, 23.45], [-0.0, -0.0, 25.17], [-6.59, 1.27, 28.18], [-2.2, -1.27, 29.9], [-2.15, 3.85, 32.02], [-0.0, 5.07, 35.93], [-3.28, -0.63, 36.1], [-1.11, 3.16, 50.48], [-5.5, -0.64, 49.64], [-0.01, 5.06, 48.79], [-1.11, 3.16, 47.94], [-5.5, -0.64, 47.1], [-0.01, 5.06, 46.25], [-1.11, 3.16, 45.41], [-5.5, -0.64, 44.56], [-0.01, 5.06, 43.72], [-1.11, 3.16, 42.87], [-5.5, -0.64, 42.02], [-0.01, 5.06, 41.18], [-1.11, 3.16, 40.33], [-5.5, -0.64, 39.49], [-0.01, 5.06, 38.64], [-1.11, 3.16, 37.8], [-1.11, 6.97, 50.48], [-5.5, 3.16, 49.64], [-0.01, 1.26, 48.79], [-1.11, 6.97, 47.94], [-5.5, 3.16, 47.1], [-0.01, 1.26, 46.25], [-1.11, 6.97, 45.41], [-5.5, 3.16, 44.56], [-0.01, 1.26, 43.72], [-1.11, 6.97, 42.87], [-5.5, 3.16, 42.02], [-0.01, 1.26, 41.18], [-1.11, 6.97, 40.33], [-5.5, 3.16, 39.49], [-0.01, 1.26, 38.64], [-1.11, 6.97, 37.8], [-4.4, 1.26, 50.48], [-2.2, 1.26, 49.64], [-3.3, 3.16, 48.79], [-4.4, 1.26, 47.94], [-2.2, 1.26, 47.1], [-3.3, 3.16, 46.25], [-4.4, 1.26, 45.41], [-2.2, 1.26, 44.56], [-3.3, 3.16, 43.72], [-4.4, 1.26, 42.87], [-2.2, 1.26, 42.02], [-3.3, 3.16, 41.18], [-4.4, 1.26, 40.33], [-2.2, 1.26, 39.49], [-3.3, 3.16, 38.64], [-4.4, 1.26, 37.8], [-4.4, 5.06, 50.48], [-2.2, 5.06, 49.64], [-3.3, -0.64, 48.79], [-4.4, 5.06, 47.94], [-2.2, 5.06, 47.1], [-3.3, -0.64, 46.25], [-4.4, 5.06, 45.41], [-2.2, 5.06, 44.56], [-3.3, -0.64, 43.72], [-4.4, 5.06, 42.87], [-2.2, 5.06, 42.02], [-3.3, -0.64, 41.18], [-4.4, 5.06, 40.33], [-2.2, 5.06, 39.49], [-3.3, -0.64, 38.64], [-4.4, 5.06, 37.8]], "relaxed_positions_A": [[-4.39, 0.0, 7.12], [-2.19, 1.27, 8.83], [-4.39, 2.54, 10.89], [-4.39, 0.0, 12.93], [-2.2, 1.27, 14.65], [-4.39, 2.54, 17.66], [-2.2, 3.8, 19.38], [-2.2, 1.27, 21.42], [-4.39, 2.54, 23.45], [-2.2, 3.8, 25.17], [-2.2, 1.27, 28.18], [-4.39, 2.54, 29.9], [-4.44, 0.01, 32.0], [-2.2, 1.27, 33.71], [-3.31, 3.13, 36.09], [-6.58, -3.8, 7.12], [-4.39, -2.53, 8.83], [-6.59, -1.26, 10.89], [-6.59, -3.8, 12.93], [-4.39, -2.54, 14.65], [-6.59, -1.27, 17.66], [-4.39, 0.0, 19.38], [-4.39, -2.54, 21.42], [-6.59, -1.27, 23.45], [-4.39, 0.0, 25.17], [-4.39, -2.54, 28.18], [0.0, 2.54, 29.9], [-6.58, 3.76, 32.0], [-4.4, -2.54, 33.87], [-0.03, 1.29, 36.09], [-2.19, 3.81, 7.12], [-6.58, 1.27, 8.83], [-2.19, -1.26, 10.89], [-2.2, 3.8, 12.93], [0.0, 5.07, 14.65], [-2.2, -1.27, 17.66], [0.0, 0.0, 19.38], [0.0, 5.07, 21.42], [-2.2, -1.27, 23.45], [0.0, 0.0, 25.17], [-6.59, 1.27, 28.18], [-2.2, -1.27, 29.9], [-2.17, 3.84, 32.0], [-0.0, 5.07, 35.96], [-3.27, -0.62, 36.09], [-1.11, 3.16, 50.38], [-5.5, -0.65, 49.54], [-0.01, 5.06, 48.69], [-1.11, 3.16, 47.85], [-5.5, -0.65, 47.0], [-0.01, 5.06, 46.16], [-1.11, 3.16, 45.31], [-5.5, -0.65, 44.46], [-0.01, 5.06, 43.62], [-1.11, 3.16, 42.79], [-5.5, -0.64, 41.99], [-0.01, 5.06, 41.14], [-1.11, 3.16, 40.26], [-5.5, -0.63, 39.53], [-0.01, 5.07, 38.63], [-1.1, 3.17, 37.77], [-1.11, 6.96, 50.38], [-5.5, 3.16, 49.54], [-0.01, 1.26, 48.69], [-1.11, 6.96, 47.85], [-5.5, 3.16, 47.0], [-0.01, 1.26, 46.16], [-1.11, 6.96, 45.31], [-5.5, 3.16, 44.46], [-0.01, 1.26, 43.62], [-1.11, 6.96, 42.79], [-5.5, 3.16, 41.99], [-0.01, 1.26, 41.15], [-1.11, 6.97, 40.26], [-5.5, 3.16, 39.53], [-0.01, 1.26, 38.67], [-1.1, 6.96, 37.77], [-4.4, 1.26, 50.38], [-2.21, 1.26, 49.54], [-3.3, 3.16, 48.69], [-4.4, 1.26, 47.85], [-2.21, 1.26, 47.0], [-3.3, 3.16, 46.16], [-4.4, 1.26, 45.31], [-2.21, 1.26, 44.46], [-3.3, 3.16, 43.62], [-4.4, 1.26, 42.79], [-2.2, 1.26, 42.0], [-3.3, 3.16, 41.15], [-4.4, 1.26, 40.26], [-2.2, 1.26, 39.55], [-3.3, 3.16, 38.67], [-4.41, 1.26, 37.77], [-4.4, 5.06, 50.38], [-2.21, 5.06, 49.54], [-3.3, -0.65, 48.69], [-4.4, 5.06, 47.85], [-2.21, 5.06, 47.0], [-3.3, -0.65, 46.16], [-4.4, 5.06, 45.31], [-2.21, 5.06, 44.46], [-3.3, -0.65, 43.62], [-4.4, 5.06, 42.79], [-2.2, 5.06, 41.99], [-3.3, -0.64, 41.15], [-4.4, 5.07, 40.25], [-2.19, 5.06, 39.53], [-3.3, -0.64, 38.67], [-4.4, 5.07, 37.81]], "largest_force_eV_per_A": 0.066}, "notes_on_the_results": {"warnings": ["Spin–orbit coupling may close or invert Bi₂Te₃'s gap, so its edges may be out by a few tenths of an eV.", "The Fermi level has reached r²SCAN's own conduction band, whose carriers hold it back, so the barriers are less sure. The edges are read just behind the relaxed atoms.", "The joined cell has rearranged, moving an atom of Bi in Bi₂Te₃ by 2.0 Å, and another search could end elsewhere.", "The comparison with measurements had no search of the whole zone, and took every spin–orbit shift from r²SCAN, so it doesn't test how the edges of Bi₂Te₃ are found here.", "Another pair of endings ties with the first, in this ranking or in the potential's alone, so its values could have come first."], "why_null": "Values of electron_barrier_eV, hole_barrier_eV, interface_dipole_eV and other_endings that aren't known to be sound are left out."}, "run_times": ["structure search with the learned potential PET-MAD and D3 (109 atoms): 294 s on 16 vCPUs (AMD EPYC).", "r²SCAN+rVV10 potentials and edges of a bulk crystal in our DFT code (5 atoms): 7 s on 16 vCPUs (AMD EPYC).", "HSE06 band edges of a bulk crystal in our DFT code (5 atoms): 10 s on 16 vCPUs (AMD EPYC).", "r²SCAN+rVV10 relaxation of a slab in our DFT code, 3 runs (109 atoms): 1,485 to 4,705 s each on 60 vCPUs (AMD EPYC, Intel Xeon).", "r²SCAN+rVV10 single point of a slab in our DFT code, 2 runs (109 atoms): 521 to 1,454 s each on 60 vCPUs (AMD EPYC, Intel Xeon).", "r²SCAN+rVV10 relaxation of a slab in our DFT code, 3 runs (45 to 64 atoms): 37 to 478 s each on 16 vCPUs (AMD EPYC, Intel Xeon).", "r²SCAN+rVV10 single point of a slab in our DFT code, 3 runs (45 to 64 atoms): 23 to 104 s each on 16 vCPUs (AMD EPYC).", "HSE06 band edges of Bi₂Te₃, at listed points and over the zone, in our DFT code (5 atoms): 14 s on 16 vCPUs (AMD EPYC).", "HSE06 band edges of Bi₂Te₃ over the zone, without and with spin–orbit coupling, each started from r²SCAN, in our DFT code (5 atoms): 174 s on 16 vCPUs (Intel Xeon)."]}